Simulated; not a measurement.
{"material": "amorphous Al₅₀Si₅₀ oxynitride with 12% N", "family": "silicate, aluminate and oxynitride glasses", "design": {"Al": 50, "Mg": 0, "Sr": 0, "La": 0, "Y": 0, "Sc": 0, "Ta": 0, "Ti": 0, "nitrogen": 12}, "nominal_atomic_percent": {"Al": 18.86, "Si": 18.86, "O": 54.8, "N": 7.47}, "method": "One small cell of this glass, which a learned potential quenched from the melt. r²SCAN in the DFT code relaxed the atoms without spin, in a cell whose volume the potential had set, and HSE06 was run on the result. A gap lies between a cell's highest filled and lowest empty levels at Γ, so tail and defect states count. The formation energy is from the elements' crystals and O₂ and N₂ molecules, with no correction. The quench is many orders of magnitude faster than any real melt's, and the glass has no hydrogen or pores, so a deposited film may be denser or lighter. This composition may crystallise, unmix or lose nitrogen when it is really melted.", "check_against_measurements": "None of these values has been checked against measurements.", "atoms_in_the_cell": {"Al": 16, "N": 6, "O": 45, "Si": 15}, "shows_crystalline_order": false, "formation_energy_ev_per_atom": -2.74, "r2scan_gap_ev": 4.167, "hse06_gap_ev": 5.177, "relaxation": {"converged": true, "steps": 10, "energy_change_ev": -0.107, "largest_force_left_ev_per_angstrom": 0.036}, "structure_from_the_learned_potential": {"cubic_cell_side_angstrom": 10.136, "positions_angstrom": {"Al": [[2.529, 7.388, 1.863], [6.33, 1.324, 0.948], [8.717, 3.941, 3.853], [6.212, 4.48, 1.637], [9.049, 3.251, 1.267], [1.428, 1.022, 9.534], [3.926, 9.73, 0.213], [9.604, 6.858, 4.55], [3.162, 2.277, 4.821], [9.551, 2.493, 6.68], [7.482, 5.235, 6.367], [4.493, 2.762, 9.625], [0.25, 1.826, 3.833], [5.638, 0.484, 4.118], [1.942, 7.974, 9.369], [0.359, 9.083, 6.411]], "N": [[9.251, 0.54, 6.559], [2.129, 6.4, 8.444], [9.094, 0.512, 3.697], [2.027, 1.217, 3.697], [3.699, 7.863, 0.454], [8.736, 6.793, 10.045]], "O": [[7.273, 2.98, 4.189], [5.649, 5.937, 1.005], [3.118, 3.099, 2.041], [4.708, 6.181, 8.6], [2.942, 3.956, 4.44], [2.425, 9.691, 9.347], [5.626, 3.045, 8.291], [5.954, 4.67, 5.686], [9.796, 5.426, 7.956], [6.245, 7.932, 9.611], [8.524, 5.462, 4.886], [9.935, 3.112, 2.743], [9.897, 2.984, 5.087], [1.222, 1.501, 1.061], [7.879, 4.33, 2.131], [2.879, 2.04, 8.989], [10.037, 0.388, 9.118], [1.769, 9.392, 5.54], [2.998, 4.203, 7.361], [0.736, 2.667, 7.811], [10.046, 4.262, 0.257], [4.964, 2.166, 4.564], [2.773, 1.789, 6.387], [7.453, 6.496, 7.592], [3.613, 4.3, 9.861], [7.796, 4.177, 9.423], [5.716, 2.95, 0.896], [5.214, 0.732, 9.89], [8.048, 8.997, 8.307], [2.218, 8.542, 3.097], [0.992, 7.683, 0.801], [8.047, 3.538, 6.997], [8.188, 1.557, 1.176], [6.864, 10.029, 5.173], [4.139, 9.842, 4.375], [8.728, 9.052, 1.436], [9.607, 6.969, 2.79], [7.771, 1.564, 8.598], [6.562, 0.345, 2.483], [3.594, 0.524, 1.669], [2.874, 5.798, 2.454], [5.147, 4.378, 3.162], [9.138, 8.458, 5.296], [0.71, 6.565, 5.806], [0.533, 8.115, 7.868]], "Si": [[5.843, 3.6, 4.515], [3.401, 4.406, 2.982], [5.042, 6.917, 10.038], [8.292, 0.254, 2.251], [7.622, 7.524, 8.85], [2.475, 1.599, 2.047], [2.348, 2.745, 7.58], [8.741, 0.29, 8.234], [8.451, 9.997, 5.138], [0.802, 6.488, 7.425], [9.156, 5.207, 9.461], [3.358, 5.251, 8.589], [9.511, 7.587, 1.286], [2.561, 9.658, 4.179], [7.201, 3.068, 8.347]]}}, "structure_relaxed_by_dft": {"cubic_cell_side_angstrom": 10.136, "positions_angstrom": {"Al": [[2.535, 7.428, 1.837], [6.306, 1.33, 0.985], [8.684, 3.924, 3.84], [6.201, 4.508, 1.667], [9.053, 3.305, 1.24], [1.373, 1.082, 9.451], [3.91, 9.776, 0.16], [9.581, 6.838, 4.546], [3.129, 2.32, 4.789], [9.592, 2.435, 6.713], [7.471, 5.182, 6.375], [4.519, 2.797, 9.641], [0.242, 1.822, 3.836], [5.624, 0.473, 4.144], [1.93, 8.017, 9.341], [0.367, 9.009, 6.371]], "N": [[9.282, 0.501, 6.565], [2.139, 6.413, 8.458], [9.092, 0.501, 3.703], [2.024, 1.252, 3.653], [3.694, 7.905, 0.425], [8.734, 6.774, 10.036]], "O": [[7.257, 2.96, 4.202], [5.637, 5.948, 1.0], [3.083, 3.162, 2.046], [4.713, 6.186, 8.598], [2.92, 4.005, 4.451], [2.393, 9.739, 9.306], [5.693, 3.111, 8.343], [5.932, 4.63, 5.721], [9.857, 5.374, 7.968], [6.251, 7.925, 9.612], [8.512, 5.432, 4.893], [9.896, 3.108, 2.758], [9.924, 2.95, 5.124], [1.2, 1.577, 0.991], [7.876, 4.357, 2.144], [2.958, 2.037, 8.97], [9.977, 0.317, 9.178], [1.736, 9.428, 5.489], [2.976, 4.213, 7.371], [0.778, 2.517, 7.914], [0.015, 4.375, 0.367], [4.933, 2.161, 4.548], [2.735, 1.82, 6.35], [7.457, 6.41, 7.627], [3.621, 4.313, 9.859], [7.972, 4.025, 9.5], [5.715, 2.963, 0.926], [5.259, 0.729, 9.876], [8.033, 8.925, 8.238], [2.165, 8.588, 3.046], [0.981, 7.701, 0.787], [8.084, 3.499, 7.018], [8.174, 1.567, 1.198], [6.858, 10.03, 5.199], [4.129, 9.812, 4.333], [8.716, 9.043, 1.454], [9.593, 6.944, 2.784], [7.759, 1.494, 8.571], [6.557, 0.329, 2.504], [3.588, 0.612, 1.597], [2.892, 5.854, 2.461], [5.136, 4.393, 3.182], [9.103, 8.44, 5.286], [0.69, 6.61, 5.811], [0.527, 8.105, 7.869]], "Si": [[5.825, 3.583, 4.525], [3.387, 4.457, 2.991], [5.028, 6.93, 10.028], [8.283, 0.255, 2.257], [7.607, 7.481, 8.85], [2.452, 1.664, 1.995], [2.394, 2.733, 7.593], [8.727, 0.219, 8.225], [8.442, 9.988, 5.144], [0.82, 6.487, 7.43], [9.244, 5.201, 9.485], [3.363, 5.263, 8.594], [9.511, 7.581, 1.284], [2.539, 9.689, 4.128], [7.26, 3.025, 8.377]]}}, "run_times": ["a learned potential's quench at 7 K/ps in LAMMPS, 4 melts to a run, 4 runs (400 to 403 atoms): 3,384 to 3,427 s each on 4 vCPUs (Intel Xeon).", "a learned potential's quench of 6 small cells in LAMMPS (82 atoms): 209 s on 4 vCPUs (AMD EPYC).", "r²SCAN relaxation, 6 runs (77 to 82 atoms): 14 to 99 s each on 16 vCPUs (AMD EPYC, Intel Xeon).", "r²SCAN single point, 6 runs (77 to 82 atoms): 5 to 19 s each on 16 vCPUs (AMD EPYC, Intel Xeon).", "HSE06 single point, 6 runs (77 to 82 atoms): 11 to 22 s each on 16 vCPUs (AMD EPYC, Intel Xeon)."]}